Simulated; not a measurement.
{"film": "amorphous In–Ga–Zn oxide (In:Ga:Zn = 1:3:6)", "defect": "one F in place of an O", "series": "F atoms in place of O in amorphous In–Ga–Zn oxide (In:Ga:Zn = 1:3:6), from site to site", "method": "Plane-wave PAW DFT in our DFT code, at the one k-point (¼, ¼, ¼) and at the film's own fixed lattice. r²SCAN found the structures, with the middle of a smooth cutoff at 330 eV in the searches and then at 540 eV. HSE06, DD-PBE0 and HISS are single points at those structures, at 510 eV. DD-PBE0 has 1/ε∞ = 0.288 of exact exchange, by the film's calculated ε∞, and HISS is a double range-separated hybrid. An even number of electrons was relaxed without spin, and then tested for a lower magnetic state in r²SCAN, but not in the hybrids. \"HSE06, relaxed\" is no single point, but has each structure converged again in HSE06. At each charge DFT relaxed starting structures about the site. Where a first round of those gave a form of the wanted sort, with an even number of electrons, a learned potential proposed more. The lowest form of that sort was taken, which needn't be the lowest in the cell. Where hops were searched, it then settled, step by step, into any lower minimum that it reaches with its charge kept, either over less than 0.2 eV or, if that minimum is no hop away, by a way no higher than its lowest hop. The film wasn't annealed about it. At +1 it's the ion F⁻ at the chosen O's site, or within 2.5 Å of it. At −1, r²SCAN searched for a form that traps two further electrons on metals, of which one lies within 4.2 Å of that site or of the ion. Where there is none, or the level (+1/−1) lies over the conduction edge, it's a shallow donor as far as this search shows, and any such trap is at most metastable. Its starts had the ion at or beside its site, so that form and level are for an ion that has had no time to diffuse away. Parting into a neutral vacancy and a distant ion is often lower, and is estimated apart, where both were calculated. That adds the vacancy's formation energy to that of the added ion that is its cell's lowest in r²SCAN, with no interaction or barrier. Charge 0 wasn't searched, since all three traps of one electron that we tested gave it to the band in a larger cell. A hop moves the defect by over 1.5 Å, or changes which anions are bonded to each other. It keeps its charge all the way, and in r²SCAN has a barrier back of at least 0.15 eV. Ways on which the charge leaves for a band weren't aimed at, and don't count. A move of under 2.5 Å counts only if the ion both loses a metal and gains one. Changing places with an O was hardly searched. A hop may only cross the void that it's in, and leaving that can take several times as much, so the lowest doesn't show how mobile it is. Its hops were aimed at places between the film's atoms. Most leave its own site vacant, though an O may move in. Those by way of a second vacancy, which may be far lower, weren't searched. A hop's barrier is r²SCAN's highest saddle over the start, with no zero-point energy or correction for images. Where it has several, those within 0.1 eV of that one were tested too, and some lower ones, as where its prefactor is large. Its rate adds the waiting time over any of them that lengthens the wait by a quarter or more in some method. An untested one may still be the slowest. A rate is along that one way, and counts no time in any minimum but the start. A hop's end may fall further. A single hop may be undone, so these aren't the activation energies of diffusion. Climbing-image nudged elastic bands (NEBs) ran towards the likeliest neighbouring minima. A saddle was sought at each hump, and any that converged was relaxed down both sides, until saddles, or NEBs with no hump, joined the two ends, or a few rounds had run. The lowest hops found are given, with each sort of end in turn. Rates are from harmonic transition-state theory with quantum modes and no thermal expansion, times Skodje and Truhlar's tunnelling factor for a parabolic barrier. A prefactor is one saddle's rate divided by exp(−barrier/kT), so it includes the zero-point energy, which the barrier leaves out. Every method's rate has r²SCAN's prefactor, in which any other mode within 15 cm⁻¹ of zero counts as 15. The modes are the whole cell's, at the lower cutoff. Structures and charges are r²SCAN's. A way that was still unjoined after a few rounds of NEBs was dropped, unless those put it under every joined hop, in which case more were run. In, Ga and Zn count as bonded to O, F or N within 2.65, 2.35 and 2.5 Å, and to Cl within 0.35 more. Two anions are bonded within 2.1 Å, or 2.3 with Cl. A metal's count of O leaves out an added O₂. Its bond to O is broken or made if it passes that length by 0.15 Å on both sides.", "film's_making": "The film is modelled by 8 cubic, periodic and stoichiometric cells of 154 atoms, with no surface and no hydrogen of their own. A learned potential cooled each from a melt, at 10 K/ps from 1,900 to 700 K, at no pressure. r²SCAN relaxed the cells to zero pressure, though a cube keeps a shear stress of about 1 GPa, and aged them: it put a vacancy (neutral, and +2) or a proton at each O, or a hydride beside each metal atom, relaxed, undid that and relaxed again, and kept any form that was over 0.04 eV lower with no O–O or metal–metal bond. A wider search can still find lower ones. A sputtered or ALD film isn't made so, and its structure may differ.", "known_errors": "At 14 sites of seven such defects in two compositions, r²SCAN's search was repeated with about twice the starts and paths. Two, of F and Cl in an O's place, found lower starts and hadn't ended. Of the others' 14 lowest barriers, eight stayed within 0.05 eV, and six fell, by 3 to 23%, so a lower hop is often missed. Converged again in cells four times as large, in r²SCAN at the lower cutoff, 13 barriers moved by 0.06 eV (root mean square; 4% of their mean), and one of them by about 20%. Another, which moves 26 atoms, didn't converge there. At the same structures, 94 r²SCAN barriers, none of them O₂'s, differed in VASP by 0.05 eV (root mean square; 4% of their mean), and the oxide ion's by 9%. Against the RPA at the same structures, 131 barriers of F, Cl, N₂ and the oxide ion differed by 8% in r²SCAN, 4% in HSE06, 5% in DD-PBE0 and 14% in HISS (root mean squares, over their mean of 1.3 eV). These defects' prefactors weren't tested, and nor was the harmonic approximation.", "lab_check": "We know of no measured barrier or rate that is surely this defect's, so these values are unchecked.", "cell": {"atoms": "In7 Ga21 Zn42 O84", "side_Å": 12.53, "film's_density_g/cm³": 5.44}, "site": "cell 3, site 120 (GaZn3), an O that was chosen at random, apart from its cell's others", "charges": [{"charge": "+1", "start": {"it_is": "a fluoride ion", "its_anions": [{"atom": "F", "its_metals_(and_how_many_O_each_has)": "Ga at 1.96 Å (4 O), Zn at 2.21 Å (4 O), Zn at 2.30 Å (3 O)", "Bader_charge_e": -0.8}]}, "search": "18 relaxations at neighbouring places, 7 NEBs and 7 saddles, some of which may be the same", "hops": [{"hop": "F moves to another place", "its_move_Å": 3.14, "its_metals": {"kept": "Ga", "lost": "Zn2", "gained": "In"}, "from_its_site_at_the_start_and_the_end_Å": [0.2, 3.3], "an_O_ends_within_1_Å_of_where_it_was": false, "saddles_on_the_way": 1, "film's_change": {"furthest_move": "F by 3.14 Å", "move_over_0.5_Å": "1 F, 2 Zn and 2 O", "bonds_broken": "2 Zn–O", "bonds_made": "2 Zn–O"}, "saddle": {"its_unstable_mode_moves_most": "F", "its_anions": [{"atom": "F", "its_metals_(and_how_many_O_each_has)": "Ga at 1.88 Å (4 O), Ga at 2.13 Å (4 O)", "Bader_charge_e": -0.81}], "atoms_within_3.5_Å_of_the_moving_F_xyz": "F 0.00 0.00 0.00; Ga 1.22 0.13 -1.43; Ga -1.01 -0.12 1.87; O -0.20 1.36 -1.98; O -0.05 -1.76 1.73; O 2.34 -0.96 -0.10; O -1.76 1.42 1.24; In -0.81 2.71 -0.17; Ga 1.78 -1.67 1.60; Zn -1.95 0.66 -2.26; Zn -0.56 -3.21 0.50; O 2.41 1.61 -1.85; O -0.07 0.64 3.39; O 0.68 3.13 1.36", "imaginary_wavenumber_cm⁻¹": 122}, "end": {"it_is": "a fluoride ion", "its_anions": [{"atom": "F", "its_metals_(and_how_many_O_each_has)": "Ga at 1.94 Å (4 O), In at 2.58 Å (6 O)", "Bader_charge_e": -0.81}]}, "end_over_the_start_eV": {"r²SCAN": 0.88, "HSE06": 0.99, "DD-PBE0": 1.04, "HISS": 1.18, "HSE06, relaxed": 0.99}, "barrier_eV": {"r²SCAN": 1.34, "HSE06": 1.46, "DD-PBE0": 1.52, "HISS": 1.7, "HSE06, relaxed": 1.45}, "barrier's_range_across_methods": {"eV": 0.35, "percent_of_their_mean": 23}, "zero-point_change_eV": -0.03, "rates": {"100 °C": {"prefactor_THz": 7.9, "log10_of_the_rate_per_second": {"r²SCAN": -5.3, "HSE06": -6.8, "DD-PBE0": -7.6, "HISS": -10.0, "HSE06, relaxed": -6.7}, "range_in_decades": 4.7}, "250 °C": {"prefactor_THz": 6.7, "log10_of_the_rate_per_second": {"r²SCAN": -0.1, "HSE06": -1.2, "DD-PBE0": -1.8, "HISS": -3.5, "HSE06, relaxed": -1.2}, "range_in_decades": 3.4}, "400 °C": {"prefactor_THz": 6.2, "log10_of_the_rate_per_second": {"r²SCAN": 2.7, "HSE06": 1.9, "DD-PBE0": 1.4, "HISS": 0.1, "HSE06, relaxed": 1.9}, "range_in_decades": 2.6}}}], "barriers_of_the_other_hops_that_were_found,_in_r²SCAN_at_the_lower_cutoff_eV": [1.59, 1.62, 2.22]}], "note_on_the_runs": "A run of rough relaxations has up to four, with the time of all and the steps of the longest.", "run_times": ["rough r²SCAN relaxations of a search, in our DFT code, 5 runs (154 atoms): 351 to 1,678 s each on 4 vCPUs (AMD EPYC 9755, Intel Xeon).", "rough r²SCAN bands, with their saddles and descents, in our DFT code, 7 runs (154 atoms): 560 to 2,443 s each on 4 vCPUs (AMD EPYC, Intel Xeon).", "r²SCAN saddle search and single point, in our DFT code (154 atoms): 277 s on 8 vCPUs (AMD EPYC 9755).", "single points in HSE06, DD-PBE0, HISS, with the search for lower states, in our DFT code, 2 runs (154 atoms): 44 to 60 s each on one H100.", "HSE06 saddle search and single point, in our DFT code (154 atoms): 26 s on one H100.", "r²SCAN relaxation and single point, in our DFT code (154 atoms): 210 s on 8 vCPUs (AMD EPYC 9755).", "HSE06 relaxation and single point, in our DFT code (154 atoms): 22 s on one H100.", "the whole cell's rough r²SCAN force constants, by finite differences, in our DFT code, 2 runs (154 atoms): 171 to 205 s each on one H100."]}